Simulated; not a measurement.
{"series": "Adsorption of compounds of W on TiN(111), with a full layer of NH in the places of the next N", "what_changes": "the ligands", "about": "These values are gathered from the members' own records, and the series may have further members that aren't given here. A pair of members is compared in the methods that have both. The methods disagree on it if two put it in opposite orders, each by more than any stated margin, and it's otherwise too close to tell if one is within that margin. Signs are counted likewise. A percentage is null where the mean size is within the margin. Agreement between methods doesn't show that they're right.", "quantities": [{"quantity": "adsorption energy, in eV", "methods_and_checks": ["Plane-wave PAW DFT, with one adsorbate in a periodic slab's cell. A learned potential proposed the poses, r²SCAN+rVV10 relaxed the best, and the other functionals took its lowest structure, which they relaxed again on metals and left as it was elsewhere, so another form may be lower in them. Each value is for the lowest structure found in which the adsorbate stays whole, counted from the clean slab and the free adsorbate, and is negative for binding. A member that reacted in every start, or in effect in its lowest structure, is missing. Reactions weren't searched for and no barrier was calculated, so a member with no remark on a lower product may be only metastable too. Members can also differ in their cell, as each one's coverage shows, and unlike surfaces in their slab's thickness and in how fully they're ended."], "members": [{"member": "WOCl4", "note": "1.1 per nm²; hydrogen-bonded; its class is unchecked against measurements", "r²SCAN+rVV10": -2.17, "rev-vdW-DF2": -1.73, "vdW-DF2": -1.83}, {"member": "WCl5", "note": "1.1 per nm²; hydrogen-bonded; its class is unchecked against measurements", "r²SCAN+rVV10": -1.8, "rev-vdW-DF2": -1.41, "vdW-DF2": -1.49}, {"member": "WF6", "note": "1.1 per nm²; no bond to the surface; its class is unchecked against measurements", "r²SCAN+rVV10": -1.23, "rev-vdW-DF2": -1.0, "vdW-DF2": -1.22}, {"member": "WCl6", "note": "1.1 per nm²; hydrogen-bonded; its class is unchecked against measurements", "r²SCAN+rVV10": -2.17, "rev-vdW-DF2": -1.76, "vdW-DF2": -1.85}, {"member": "W(CO)6", "note": "1.1 per nm²; no bond to the surface; its class is unchecked against measurements", "r²SCAN+rVV10": -0.47, "rev-vdW-DF2": -0.38, "vdW-DF2": -0.43}, {"member": "W(NtBu)2(NMe2)2", "note": "0.7 per nm²; no bond to the surface; its class is unchecked against measurements", "r²SCAN+rVV10": -0.98, "rev-vdW-DF2": -0.82, "vdW-DF2": -0.87}], "agreement": {"margin": 0.05, "all methods": {"on_each_member's_sign": {"agree": 6, "disagree": 0}, "on_each_pair's_order": {"agree": 14, "disagree": 0, "too_close_to_tell": 1}}, "rev-vdW-DF2 against r²SCAN+rVV10": {"on_each_member's_sign": {"agree": 6, "disagree": 0}, "on_each_pair's_order": {"agree": 14, "disagree": 0, "too_close_to_tell": 1}, "mean_difference": 0.287, "mean_absolute_difference_as_percent_of_the_mean_size": 19.5, "mean_absolute_difference_in_changes_between_members_as_percent_of_their_mean_size": 21.0}, "vdW-DF2 against r²SCAN+rVV10": {"on_each_member's_sign": {"agree": 6, "disagree": 0}, "on_each_pair's_order": {"agree": 14, "disagree": 0, "too_close_to_tell": 1}, "mean_difference": 0.188, "mean_absolute_difference_as_percent_of_the_mean_size": 12.8, "mean_absolute_difference_in_changes_between_members_as_percent_of_their_mean_size": 21.3}}}]}